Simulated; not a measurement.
{"film": "amorphous In–W oxide (In:W = 5:1)", "defect": "an oxygen vacancy", "series": "Oxygen vacancies in amorphous In–W oxide (In:W = 5:1), from site to site", "method": "Plane-wave PAW DFT in our DFT code, at the one k-point (¼, ¼, ¼) and at the film's own fixed lattice. r²SCAN found the structures, with the middle of a smooth cutoff at 330 eV in the searches and then at 540 eV. HSE06, DD-PBE0 and HISS are single points at those structures, at 510 eV. DD-PBE0 has 1/ε∞ = 0.258 of exact exchange, by the film's calculated ε∞, and HISS is a double range-separated hybrid. An even number of electrons was relaxed without spin, and then tested for a lower magnetic state in r²SCAN, but in the hybrids' single points only at saddles with a narrow gap, and where W has about a fifth or more of r²SCAN's highest filled level. \"HSE06, relaxed\" is no single point, but has each structure converged again in HSE06. At each charge DFT relaxed starting structures about the site, and for a full shell that stayed there a learned potential proposed more. The lowest form at the site was taken, which needn't be the lowest in the cell. Where hops were searched, it then settled, step by step, into any lower minimum that it reaches with its electrons kept, either over less than 0.2 eV or, if that minimum is no hop away, by a way no higher than its lowest hop. Values are for the settled form unless they say otherwise. No search was made for single electrons on one or two W ions, which r²SCAN may not hold. A vacancy lies at that O site of the perfect film which is left over when all O are matched to those by the least movement, so it can move while trapped electrons stay on some of the same metals. An ionised one often settles at another site, and its main level then includes that move. Annealing, which wasn't done, would let an ionised one find lower sites and the glass close up further about it, and so raise its levels. Where no other start held two electrons, some moved metals or an O by 1 to 3 Å to make room for them, and how fast such a form arises is unknown. A hop moves an O or H by over 1.5 Å to another site, or changes what an H is bonded to. It keeps any trapped electrons at every minimum and saddle on its way, and in r²SCAN has a barrier back of at least 0.15 eV. Its barrier is r²SCAN's highest saddle over the start, with no zero-point energy or correction for images. Where it has several, those within 0.1 eV of that one were tested too, and some lower ones, as where its prefactor is large. Its rate adds the waiting time over any of them that lengthens the wait by a quarter or more in some method. An untested one may still be the slowest. A rate is along that one way, and counts no time in any minimum but the start. A hop's end may fall further. A single hop may be undone, so these aren't the activation energies of diffusion. Climbing-image nudged elastic bands (NEBs) ran towards the likeliest neighbouring minima. A saddle was sought at each hump, and any that converged was relaxed down both sides, until saddles, or NEBs with no hump, joined the two ends, or a few rounds had run. The lowest hops found are given, with each sort of end in turn. Rates are from harmonic transition-state theory with quantum modes and no thermal expansion, times Skodje and Truhlar's tunnelling factor for a parabolic barrier. A prefactor is one saddle's rate divided by exp(−barrier/kT), so it includes the zero-point energy, which the barrier leaves out. Every method's rate has r²SCAN's prefactor, in which any other mode within 15 cm⁻¹ of zero counts as 15. The modes are the whole cell's, at the lower cutoff. Structures and charges are r²SCAN's. A metal counts as bonded to O and to H within 2.65 and 2.45 Å for In and 2.55 and 2.25 Å for W. A bond to O is broken or made if it passes that by 0.15 Å on both sides. Coordinates are in Å from the O, the vacant site, the H or the middle of two H.", "film's_making": "The film is modelled by 6 cubic and periodic cells of 165 atoms, with no surface and no hydrogen of their own. They're fully oxidised (In at +3, W at +6), so no cation dopes them, and they have no carriers. A learned potential cooled each from a melt, at 30 K/ps from 1,900 to 700 K, at no pressure. Its cations began mixed at random, and cells so small can't show whether they would separate. r²SCAN relaxed the cells to zero pressure, though a cube keeps a shear stress, mostly of 1 to 2 GPa, and aged them: it put a vacancy (neutral, and +2) or a proton at each O, or a hydride beside each metal atom, relaxed, undid that and relaxed again, and kept forms that were over 0.04 eV lower with no O–O or metal–metal bond. A wider search can still find lower ones. A sputtered or ALD film isn't made so, and its structure may differ.", "known_errors": "A random sample of defects was repeated, across some tens of amorphous oxides of In or Sn with various other cations. At the same structures, 55 r²SCAN barriers differed in VASP by 0.04 eV (root mean square; 5% of their mean). Against the RPA at the same structures, 227 barriers differed by 14% of their mean in r²SCAN, 8% in HSE06, 7% in DD-PBE0 and 18% in HISS (root mean squares). On average r²SCAN's were 7% lower, and HISS's 7% higher. The following tests are of the same methods in amorphous In–Ga–Zn oxides, and not in this film. At 34 sites r²SCAN's search was repeated with twice the effort and another seed. Of their 50 lowest barriers, 37 stayed within 0.05 eV. The rest moved by a median of 24%, and three several-fold, mostly as the defect began in another form. At the full cutoff and with opposite finite differences, 12 hops' r²SCAN prefactors moved by 0.08 of a decade (root mean square; 20%), but the harmonic approximation itself wasn't tested. Converged again in cells eight times as large, in r²SCAN at the lower cutoff, 61 barriers moved by 0.10 eV (root mean square; 12% of their mean), and most where the defect rearranges the film widely. Nine more had saddles whose filled level lay over r²SCAN's conduction edge or within 0.3 eV of it, and at least four of those ionised. Even with their electrons kept at the defect, the nine fell by 25% on average (17% in HSE06 at those structures), and two by over 75%. ", "lab_check": "Nothing that this method gives for defects in this film has been checked against measurements. Against six measured amorphous oxides with Sn or Mg, HSE06's gaps were on average 31% too narrow, and HISS's and DD-PBE0's 12 and 15% off (root mean squares). What follows is of the same method in oxides of In, Ga and Zn alone. We found no measured barrier or rate that is known to be this defect's, so these values are unchecked. Models of films' anneals and transistors' drift that were built on like calculations have missed their tests against measurements.", "cell": {"atoms": "In50 W10 O105", "side_Å": 13.13, "film's_density_g/cm³": 6.73}, "site": "cell 3, site 64 (In3), an O that was chosen at random, apart from its cell's others", "charges": [{"charge": "+2", "start": {"vacant_O_site_in_the_perfect_film": {"its_metals_(and_how_many_O_each_has)": "In at 2.04 Å (5 O), In at 2.06 Å (6 O), In at 2.08 Å (6 O)", "Bader_charge_e": -1.28, "electron's_potential_energy_over_the_mean_at_O_eV": 0.47}}, "search": "13 relaxations at neighbouring places, 41 NEBs and 44 saddles", "hops": [{"hop": "the vacancy moves", "saddles_on_the_way": 1, "film's_change": {"furthest_move": "O by 1.89 Å", "move_over_0.5_Å": "3 O and 2 In", "bonds_broken": "4 In–O", "bonds_made": "3 In–O"}, "saddle": {"its_unstable_mode_moves_most": "O", "moving_O's_metals": "In at 2.05 Å (4 O), In at 2.21 Å (5 O), In at 2.56 Å (6 O), In at 2.60 Å (6 O)", "atoms_within_3.5_Å_of_the_moving_O_xyz": "O 0.00 0.00 0.00; In 0.25 1.89 0.76; In -0.66 -1.98 -0.73; In 0.54 -1.16 2.21; In -1.09 0.87 -2.19; O 1.35 0.84 2.32; O 1.93 -1.58 -1.36; O -2.69 0.93 -0.71; O 0.54 -2.78 0.85; O -0.61 -1.12 -2.73; In 2.66 0.34 -1.63; O -0.58 2.83 -1.60; O 3.33 0.35 0.44; O -1.41 2.98 1.14", "imaginary_wavenumber_cm⁻¹": 161}, "end": {"metals_about_the_emptied_site": "In4"}, "end_over_the_start_eV": {"r²SCAN": -0.54, "HSE06": -0.56, "DD-PBE0": -0.57, "HISS": -0.75, "HSE06, relaxed": -0.57}, "barrier_eV": {"r²SCAN": 0.26, "HSE06": 0.32, "DD-PBE0": 0.32, "HISS": 0.32, "HSE06, relaxed": 0.32}, "barrier's_range_across_methods": {"eV": 0.07, "percent_of_their_mean": 21}, "zero-point_change_eV": -0.03, "rates": {"100 °C": {"prefactor_THz": 35.0, "log10_of_the_rate_per_second": {"r²SCAN": 10.1, "HSE06": 9.2, "DD-PBE0": 9.2, "HISS": 9.2, "HSE06, relaxed": 9.3}, "range_in_decades": 0.9}, "250 °C": {"prefactor_THz": 32.0, "log10_of_the_rate_per_second": {"r²SCAN": 11.0, "HSE06": 10.4, "DD-PBE0": 10.4, "HISS": 10.4, "HSE06, relaxed": 10.5}, "range_in_decades": 0.6}, "400 °C": {"prefactor_THz": 31.0, "log10_of_the_rate_per_second": {"r²SCAN": 11.6, "HSE06": 11.1, "DD-PBE0": 11.1, "HISS": 11.1, "HSE06, relaxed": 11.1}, "range_in_decades": 0.5}}}, {"hop": "the vacancy moves", "saddles_on_the_way": 2, "at_the_highest": "a rearrangement on the way", "film's_change": {"furthest_move": "O by 2.13 Å", "move_over_0.5_Å": "7 O and 3 In", "bonds_broken": "8 In–O", "bonds_made": "8 In–O"}, "saddle": {"its_unstable_mode_moves_most": "In", "moving_O's_metals": "W at 2.03 Å (6 O), In at 2.19 Å (5 O), In at 2.29 Å (5 O)", "atoms_within_3.5_Å_of_the_moving_O_xyz": "O 0.00 0.00 0.00; W -1.63 0.28 -1.18; In 1.61 0.29 -1.46; In -0.99 -1.64 1.25; O -0.31 1.21 -2.15; O -2.47 -0.40 0.46; In 0.30 2.83 0.02; O -1.69 2.30 -0.11; O -1.57 -1.30 -2.01; O 0.09 -2.93 0.12; O 2.55 -0.78 1.27; O 1.19 2.23 1.84; O 2.12 2.23 -0.89; O 2.16 -1.68 -1.89; In 2.15 -2.61 0.10", "imaginary_wavenumber_cm⁻¹": 36}, "end": {"metals_about_the_emptied_site": "In3"}, "end_over_the_start_eV": {"r²SCAN": -0.66, "HSE06": -0.66, "DD-PBE0": -0.67, "HISS": -0.69, "HSE06, relaxed": -0.67}, "barrier_eV": {"r²SCAN": 0.45, "HSE06": 0.45, "DD-PBE0": 0.45, "HISS": 0.46, "HSE06, relaxed": 0.45}, "barrier's_range_across_methods": {"eV": 0.02, "percent_of_their_mean": 3}, "zero-point_change_eV": 0.0, "rates": {"100 °C": {"prefactor_THz": 4.4, "log10_of_the_rate_per_second": {"r²SCAN": 6.5, "HSE06": 6.6, "DD-PBE0": 6.6, "HISS": 6.4, "HSE06, relaxed": 6.6}, "range_in_decades": 0.2}, "250 °C": {"prefactor_THz": 4.7, "log10_of_the_rate_per_second": {"r²SCAN": 8.3, "HSE06": 8.3, "DD-PBE0": 8.3, "HISS": 8.2, "HSE06, relaxed": 8.3}, "range_in_decades": 0.2}, "400 °C": {"prefactor_THz": 4.8, "log10_of_the_rate_per_second": {"r²SCAN": 9.3, "HSE06": 9.3, "DD-PBE0": 9.3, "HISS": 9.2, "HSE06, relaxed": 9.3}, "range_in_decades": 0.1}}}, {"hop": "the vacancy moves", "saddles_on_the_way": 2, "film's_change": {"furthest_move": "In by 1.99 Å", "move_over_0.5_Å": "2 In and 3 O", "bonds_broken": "6 In–O", "bonds_made": "5 In–O"}, "saddle": {"its_unstable_mode_moves_most": "O", "moving_O's_metals": "In at 2.02 Å (5 O), In at 2.08 Å (6 O)", "atoms_within_3.5_Å_of_the_moving_O_xyz": "O 0.00 0.00 0.00; In -0.98 1.77 -0.02; In -0.29 -1.33 1.57; O 2.10 -1.15 0.96; In 2.56 0.83 0.51; O 1.92 1.22 -1.54; O -0.70 1.61 -2.16; In 1.42 -2.32 -0.80; In -1.46 -0.47 -2.47; O -0.05 -3.14 0.47; O -2.37 -1.46 1.71; O -0.52 0.39 3.21; O -2.36 -1.87 -1.34; O -2.50 1.68 1.49", "imaginary_wavenumber_cm⁻¹": 131}, "end": {"metals_about_the_emptied_site": "In4"}, "end_over_the_start_eV": {"r²SCAN": 0.14, "HSE06": -0.1, "DD-PBE0": -0.11, "HISS": -0.22, "HSE06, relaxed": -0.12}, "barrier_eV": {"r²SCAN": 0.53, "HSE06": 0.41, "DD-PBE0": 0.4, "HISS": 0.37, "HSE06, relaxed": 0.39}, "barrier's_range_across_methods": {"eV": 0.16, "percent_of_their_mean": 38}, "zero-point_change_eV": 0.04, "other_saddles_that_slow_it": [{"over_r²SCAN's_highest_eV": {"r²SCAN": -0.08, "HSE06": 0.04, "DD-PBE0": 0.05, "HISS": 0.09}, "imaginary_wavenumber_cm⁻¹": 36, "zero-point_change_eV": 0.0, "prefactor_THz": {"100 °C": 4.4, "250 °C": 4.7, "400 °C": 4.8}}], "rates": {"100 °C": {"prefactor_THz": 7.9, "log10_of_the_rate_per_second": {"r²SCAN": 5.7, "HSE06": 6.5, "DD-PBE0": 6.5, "HISS": 6.4, "HSE06, relaxed": 6.7}, "range_in_decades": 1.0}, "250 °C": {"prefactor_THz": 10.0, "log10_of_the_rate_per_second": {"r²SCAN": 7.8, "HSE06": 8.3, "DD-PBE0": 8.3, "HISS": 8.2, "HSE06, relaxed": 8.4}, "range_in_decades": 0.6}, "400 °C": {"prefactor_THz": 12.0, "log10_of_the_rate_per_second": {"r²SCAN": 8.9, "HSE06": 9.2, "DD-PBE0": 9.2, "HISS": 9.2, "HSE06, relaxed": 9.3}, "range_in_decades": 0.5}}, "notes": ["Its rates count the other saddle given too, while the barrier and the prefactor beside them are those of r²SCAN's highest alone. A height over it is from single points at both saddles, as the search left them, with spin tested only at a narrow gap. Relaxed HSE06 takes HSE06's."]}]}, {"charge": "0", "start": {"vacant_O_site_in_the_perfect_film": {"its_metals_(and_how_many_O_each_has)": "In at 2.04 Å (5 O), In at 2.06 Å (6 O), In at 2.08 Å (6 O)", "Bader_charge_e": -1.28, "electron's_potential_energy_over_the_mean_at_O_eV": 0.47}, "trapped_electrons": {"of_the_highest_filled_level": "In with 4 O has 21% (and gains 0.68 e), In with 5 O has 12% (and gains 0.36 e)", "closest_of_those_metals": "In–In at 3.02 Å, against 3.62 in the perfect film"}}, "search": "14 relaxations at neighbouring places, 17 NEBs and 22 saddles", "ionising": "It can give electrons to the conduction band. In r²SCAN the lowest such way found has its top 1.30 eV over the start. That is only an upper bound, and has no rate, since the band lies well over its true edge at this k-point. That way is lower than any hop that was found at this charge, so in r²SCAN it would probably ionise first.", "hops": [{"hop": "the vacancy moves", "saddles_on_the_way": 1, "film's_change": {"furthest_move": "O by 2.27 Å", "move_over_0.5_Å": "1 O", "bonds_broken": "2 In–O", "bonds_made": "2 In–O"}, "saddle": {"its_unstable_mode_moves_most": "O", "moving_O's_metals": "In at 2.05 Å (5 O), In at 2.15 Å (5 O), In at 2.54 Å (7 O)", "atoms_within_3.5_Å_of_the_moving_O_xyz": "O 0.00 0.00 0.00; In -1.00 -1.47 -1.02; In 0.20 -0.61 2.05; In -2.27 1.04 0.47; O -1.46 0.56 2.39; In -0.32 2.41 -1.60; O -2.52 -1.42 0.54; O 1.26 1.34 2.36; In 2.47 1.78 0.60; O 1.01 2.97 -0.14; In 2.53 -1.86 -0.25; O 0.51 0.83 -3.08; O 3.24 0.13 -0.25; O 1.65 -1.79 -2.29; O -2.98 -0.43 -1.56; O -0.69 -2.69 2.12", "imaginary_wavenumber_cm⁻¹": 252}, "end": {"trapped_electrons": {"of_the_highest_filled_level": "In with 5 O has 22% (and gains 0.65 e), In with 5 O has 15% (and gains 0.42 e)", "closest_of_those_metals": "In–In at 2.89 Å, against 3.54 in the perfect film"}, "metals_about_the_emptied_site": "In3"}, "end_over_the_start_eV": {"r²SCAN": 0.01, "HSE06": -0.03, "DD-PBE0": -0.03, "HISS": -0.09, "HSE06, relaxed": 0.0}, "barrier_eV": {"r²SCAN": 1.39, "HSE06": 1.63, "DD-PBE0": 1.72, "HISS": 2.07, "HSE06, relaxed": 1.62}, "barrier's_range_across_methods": {"eV": 0.68, "percent_of_their_mean": 40}, "zero-point_change_eV": -0.06, "rates": {"100 °C": {"prefactor_THz": 91.0, "log10_of_the_rate_per_second": {"HSE06": -8.0, "DD-PBE0": -9.2, "HISS": -14.0, "HSE06, relaxed": -7.9}, "range_in_decades": 6.1}, "250 °C": {"prefactor_THz": 71.0, "log10_of_the_rate_per_second": {"HSE06": -1.8, "DD-PBE0": -2.7, "HISS": -6.1, "HSE06, relaxed": -1.8}, "range_in_decades": 4.3}, "400 °C": {"prefactor_THz": 64.0, "log10_of_the_rate_per_second": {"HSE06": 1.6, "DD-PBE0": 1.0, "HISS": -1.7, "HSE06, relaxed": 1.7}, "range_in_decades": 3.4}}, "notes": ["At the saddle, in r²SCAN, the highest filled level lies over the conduction edge or within 0.3 eV of it, so in a larger cell the band may take its electrons."]}], "notes": ["The search went on past any minimum in which its electrons stayed on the same two metals, or in the same lone pair of a Sn, Sb or Ge, and counted that as its own site."]}], "note_on_the_runs": "A run of rough relaxations has up to four, with the time of all and the steps of the longest.", "run_times": ["rough r²SCAN relaxations of a search, in our DFT code, 8 runs (164 atoms): 178 to 957 s each on 4 vCPUs (AMD EPYC).", "rough r²SCAN bands, with their saddles and descents, in our DFT code, 58 runs (164 atoms): 273 to 8,139 s each on 4 vCPUs (AMD EPYC, Intel Xeon).", "r²SCAN saddle search and single point, in our DFT code, 5 runs (164 atoms): 311 to 550 s each on 8 vCPUs (AMD EPYC).", "single points in HSE06, DD-PBE0, HISS, with the search for lower states, in our DFT code, 8 runs (164 atoms): 44 to 138 s each on one H100.", "HSE06 saddle search and single point, in our DFT code, 4 runs (164 atoms): 37 to 60 s each on one H100.", "r²SCAN relaxation and single point, in our DFT code, 4 runs (164 atoms): 277 to 734 s each on 8 vCPUs (AMD EPYC, Intel Xeon).", "HSE06 relaxation and single point, in our DFT code, 4 runs (164 atoms): 22 to 45 s each on one H100.", "the whole cell's rough r²SCAN force constants, by finite differences, in our DFT code, 6 runs (164 atoms): 173 to 271 s each on one H100.", "single points in r²SCAN, HSE06, DD-PBE0, HISS, with the search for lower states, in our DFT code, 2 runs (164 atoms): 53 to 74 s each on one H100."]}